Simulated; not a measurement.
{"material": "Pm-3m LuPd(110) on Pn-3m Ag₂O(110)", "family": "metals on semiconductors and insulators", "design": {"substrate": "Ag2O", "film": "LuPd", "fit": 1}, "method": "One abrupt interface between two stoichiometric slabs in vacuum, at 0 K, with the film strained to the substrate. The bulk runs that line the slabs up are on that build too, but HSE06's edges are from an earlier one, and keep the places that they have there against the middle of r²SCAN+rVV10's gap. Indices are on the axes of each space group's standard setting. Each crystal was relaxed beforehand in r²SCAN+rVV10 in VASP. The learned potential PET-MAD ranked its faces and endings, and with D3 chose the arrangement, and but for magnetic metals and some other magnets set the film's thinning and inner displacements and each slab's far face, which DFT holds as they are. On earlier builds of our DFT code (PAW, 480 eV, dipole correction), r²SCAN+rVV10 first relaxed up to 6 Å on each side of the interface, and the same atoms of each slab alone, for up to three pairs of endings. The values are those of the pair with the highest work of separation less the cost of its two cuts, which is the potential's less what the bare slabs gain in DFT. Band edges are those of the unstrained bulk crystals in HSE06, plus any spin–orbit shift, lined up by the atoms' potentials in each slab's middle, and followed to the interface along any field there. The spin–orbit shifts of Ag₂O are HSE06's own, on that build. They're how far the whole zone's edges move, against the mean potential, when the coupling is turned on.", "check_against_measurements": {"summary": "The barriers were compared with published measurements on 249 pairs, whatever face was measured and with a pair's two barriers related by its measured gap, and were 0.45 eV off for electrons and 0.53 for holes (root mean square), with the largest misses on wide gaps. Their differences between two substrates under one metal beat predicting none, though for electrons only narrowly without the gaps of over 5 eV, but those between two metals on one substrate didn't: they were 0.44 eV off against 0.38, though 70% of those measured at 0.2 eV or more had the right sign. The works were compared with those of 62 pairs, mostly from liquid drops on ceramics or glass and then raised by 28% (the median by which the solid metals' calculated surface energies exceed their liquids' measured surface tensions), and were 0.76 J/m² too high on average, most of all on nitrides, SiC and diamond, and their differences were worse than predicting none (1.04 against 0.54 J/m²). The dipole is unchecked. Where two metals' barriers were calculated to differ by 0.65 eV or more, the measured difference was typically a third of that, so a ranking of metals is the calculation's, and may not hold in real contacts. The 25 electron barriers that were calculated at 0.6 eV or less, with 1.5 eV or more for holes, were 0.5 eV too low on average. About a fifth of the library was added after this comparison: most of its magnets, ordered alloys and semimetals, every crystal of over 24 atoms, and those with Pr, Nd or a noble gas. Eleven electron barriers with those metals, seven of them Cr's, were then 0.77 eV off, or 0.43 without Cr on BN, which was 2.2 eV too low. Three more were stopped unfinished.", "properties": {"electron barrier": {"bar": "missed, with an error in a change of substrate of 0.63 eV, against a bar of 0.40 and 1.31 for predicting no change", "least_change_taken_as_resolved": "0.65 eV"}, "hole barrier": {"bar": "missed, with an error in a change of substrate of 0.80 eV, against a bar of 0.40 and 1.71 for predicting no change", "least_change_taken_as_resolved": "0.8 eV"}}, "failed": {"a barrier's change between two metals on one substrate": "an error of 0.44 eV, against a bar of 0.40 and 0.38 for predicting no change", "work of separation": "an error in a change of 1.04 J/m², against a bar of 0.45 and 0.54 for predicting no change"}}, "known_limit": "Against measurements of liquid metals on crystals with a gap, this method's works of separation did worse than predicting no change. They are those of ideal, clean faces, and can be many times the measured ones, above all on diamond, SiC and nitrides.", "warnings": ["Nothing tests how far the two crystals would react in time, or whether this interface could be grown. Other faces, endings or oxygen contents can give very different values."], "caution": "Some of these results are doubtful; see the notes after them.", "substrate": {"formula": "Ag2O", "space_group": "Pn-3m", "lattice_lengths_A": [4.729, 4.729, 4.729], "face": "(110)", "cells_in_the_ending": 1, "outer_planes_before_relaxing": "Ag, Ag₂O₂ at 1.7 Å (the cut goes through a plane of Ag₂, and leaves it partly filled, with Ag)", "on_the_relaxed_bare_face": "each element's outermost atom lies at a depth of 0.0 Å for Ag and 0.6 Å for O", "hse06_gap_eV": 1.01, "r2scan_rvv10_gap_without_spin_orbit_coupling_eV": 0.25, "spin_orbit_coupling_included": true, "bare_ionisation_energy_eV": 4.94, "bare_electron_affinity_eV": 3.93}, "film": {"formula": "LuPd", "space_group": "Pm-3m", "lattice_lengths_A": [3.395, 3.395, 3.395], "face": "(110)", "cells_in_the_ending": 1, "outer_planes_before_relaxing": "LuPd, LuPd at 2.4 Å", "on_the_relaxed_bare_face": "each element's outermost atom lies at a depth of 0.0 Å for Lu and 0.3 Å for Pd", "note": "The lattice lengths are the unstrained crystal's, and the bare levels the strained film's.", "bare_work_function_eV": 3.53}, "fit": "2 cells of LuPd(110) on 1 of Ag₂O(110), with [1-10] along [001], in 31.6 Å² and 62 atoms; the film is strained by −1.5% and −1.5% in the plane and +1.8% along its normal", "values": {"electron_barrier_eV": -0.05, "hole_barrier_eV": 1.06, "work_of_separation_J_per_m2": 4.51, "shortest_distance_across_A": 2.05, "interface_dipole_eV": -0.35}, "standard_errors": {"electron_barrier_eV": 0.2, "hole_barrier_eV": 0.2, "interface_dipole_eV": 0.2}, "definitions": {"electron_barrier_eV": "The substrate's conduction edge less the Fermi level.", "hole_barrier_eV": "The Fermi level less the substrate's valence edge.", "work_of_separation_J_per_m2": "The energy to part the interface into two relaxed slabs, with the film still strained.", "shortest_distance_across_A": "The shortest distance between an atom of the substrate and one of the film.", "interface_dipole_eV": "How far joining raises the film's levels against the substrate's, from where a common vacuum level puts them.", "standard_errors": "Rough allowances for tied endings, a field in a slab, charge in r²SCAN's bands or a semimetal's gap on the k-mesh. They aren't statistical, and leave out the method's own error."}, "search": ["the learned potential PET-MAD, with D3's dispersion, relaxed 32 placings, and has a work of separation of 4.55 J/m² for this one", "Ag₂O ends, before relaxing and in one cell of its face, in Ag, Ag₂O₂ at 1.7 Å (the cut goes through a plane of Ag₂, and leaves it partly filled, with Ag)", "LuPd ends, before relaxing and in one cell of its face, in LuPd, LuPd at 2.4 Å"], "other_endings": [], "bonding": "shortest distance across 2.05 Å (Lu–O, the film's atom first); contacts within 1.17 times their covalent radii and 0.7 Å of both atoms' shortest: Lu–O 12.6 per nm² at 2.05–2.06 Å, Pd–O 6.3 per nm² at 2.15–2.21 Å", "structure": {"cell_A": [[4.729, 0.0, 0.0], [0.0, 6.687, 0.0], [0.0, 0.0, 46.08]], "symbols": "Ag Ag Ag O O Ag Ag Ag Ag O O Ag Ag Ag Ag O O Ag Ag Ag Ag O O Ag Ag Ag Ag O O Ag Ag Ag Ag O O Ag Ag Ag Ag O O Ag Lu Pd Lu Pd Lu Pd Lu Pd Lu Pd Lu Pd Lu Pd Lu Pd Lu Pd Lu Pd", "substrate_atoms": 42, "positions_from_the_learned_potential_A": [[2.15, 0.01, 6.58], [3.85, 1.83, 7.53], [3.86, 4.88, 7.51], [0.09, 0.02, 7.25], [2.53, 3.36, 7.34], [1.35, 3.36, 9.0], [1.01, 0.01, 9.16], [3.59, 5.02, 10.71], [3.59, 1.69, 10.7], [0.09, 3.36, 10.64], [2.38, 0.01, 10.73], [1.18, 0.0, 12.38], [1.18, 3.34, 12.38], [3.55, 1.67, 14.05], [3.55, 5.02, 14.05], [0.0, 0.0, 14.05], [2.36, 3.34, 14.05], [1.18, 3.34, 15.72], [1.18, 0.0, 15.72], [3.55, 5.02, 17.4], [3.55, 1.67, 17.4], [0.0, 3.34, 17.4], [2.36, 0.0, 17.4], [1.18, 0.0, 19.07], [1.18, 3.34, 19.07], [3.55, 1.67, 20.74], [3.55, 5.02, 20.74], [0.0, 0.0, 20.74], [2.36, 3.34, 20.74], [1.18, 3.34, 22.41], [1.18, 0.0, 22.41], [3.67, 5.26, 23.65], [3.39, 1.69, 24.22], [4.72, 3.35, 24.07], [2.11, 0.02, 24.25], [0.41, 6.52, 25.73], [1.85, 3.99, 25.21], [4.23, 3.62, 26.45], [2.88, 5.84, 27.15], [0.29, 2.09, 28.07], [1.12, 5.27, 28.55], [2.29, 1.84, 26.99], [0.2, 0.28, 39.5], [2.56, 1.95, 39.21], [2.57, 0.27, 36.96], [0.2, 1.94, 37.11], [0.21, 0.27, 34.57], [2.57, 1.94, 34.57], [2.54, 0.27, 32.18], [0.19, 1.94, 32.07], [0.19, 0.33, 29.15], [2.55, 1.9, 30.05], [0.2, 3.62, 39.5], [2.56, 5.29, 39.21], [2.57, 3.61, 36.96], [0.2, 5.29, 37.11], [0.21, 3.61, 34.57], [2.57, 5.29, 34.57], [2.56, 3.61, 32.19], [0.14, 5.3, 32.11], [0.26, 3.63, 29.45], [2.73, 5.33, 30.03]], "relaxed_positions_A": [[2.15, 0.01, 6.58], [3.85, 1.83, 7.53], [3.86, 4.88, 7.51], [0.09, 0.02, 7.25], [2.53, 3.36, 7.34], [1.35, 3.36, 9.0], [1.01, 0.01, 9.16], [3.59, 5.02, 10.71], [3.59, 1.69, 10.7], [0.09, 3.36, 10.64], [2.38, 0.01, 10.73], [1.18, 0.0, 12.38], [1.18, 3.34, 12.38], [3.55, 1.67, 14.05], [3.55, 5.02, 14.05], [0.0, 0.0, 14.05], [2.36, 3.34, 14.05], [1.18, 3.34, 15.72], [1.18, 0.0, 15.72], [3.55, 5.02, 17.4], [3.55, 1.67, 17.4], [0.0, 3.34, 17.4], [2.36, 0.0, 17.4], [1.18, 0.0, 19.07], [1.18, 3.34, 19.07], [3.55, 1.67, 20.74], [3.55, 5.02, 20.74], [0.0, 0.0, 20.74], [2.36, 3.34, 20.74], [1.18, 3.34, 22.41], [1.18, 0.0, 22.41], [3.65, 5.24, 23.72], [3.49, 1.59, 23.95], [4.74, 3.36, 24.07], [2.08, -0.0, 24.26], [0.33, 6.63, 25.79], [1.97, 3.64, 25.2], [4.39, 3.27, 26.46], [2.89, 5.41, 27.11], [0.91, 2.15, 28.42], [0.97, 5.41, 28.52], [2.59, 1.4, 26.92], [0.02, 0.42, 39.4], [2.38, 2.09, 39.11], [2.39, 0.41, 36.85], [0.02, 2.09, 37.01], [0.03, 0.41, 34.47], [2.39, 2.08, 34.47], [2.39, 0.42, 32.08], [-0.02, 2.08, 31.92], [0.01, 0.43, 29.11], [2.5, 2.07, 29.94], [0.02, 3.76, 39.4], [2.38, 5.43, 39.11], [2.39, 3.76, 36.85], [0.02, 5.43, 37.01], [0.03, 3.76, 34.47], [2.39, 5.43, 34.47], [2.39, 3.75, 32.1], [-0.01, 5.44, 31.97], [0.05, 3.77, 29.34], [2.53, 5.45, 29.99]], "largest_force_eV_per_A": 0.025}, "notes_on_the_results": {"warnings": ["Ag₂O's bare levels, and so the dipole, are those of its partly filled plane, and may be far from a real surface's. So may the line-up, where the crystals hardly bond.", "The Fermi level has reached r²SCAN's own conduction band, whose carriers hold it back, so the barriers are less sure. The edges are read just behind the relaxed atoms.", "A negative barrier's size isn't reliable, since the edges were corrected after the charge had settled, and the k-mesh misses the band's extremum. It means that there is little or no barrier, and that the other is about the gap.", "The joined cell has rearranged, moving an atom of Ag in Ag₂O by 2.9 Å, and another search could end elsewhere.", "The crystals have begun to react or mix, and the values include that. These atoms have lost at least half of their shortest bonds to their own crystal, and are bonded to the other: 1 Ag of Ag₂O (from O to Lu), 1 Ag of Ag₂O (from O to Pd) and 2 O of Ag₂O (from Ag to Lu).", "Alone, the slab of Ag₂O has rearranged, moving an atom of Ag by 1.3 Å. Its bare levels are that slab's, and the work is measured against it.", "The 4f electrons of Lu are held in the core, as for a trivalent atom. The earlier builds, which ran the first relaxations and any first HSE06 run, had pslibrary's PAW files with an added f projector that was set by agreement with VASP.", "The comparison with measurements had no search of the whole zone, and took every spin–orbit shift from r²SCAN, so it doesn't test how the edges of Ag₂O are found here."]}, "run_times": ["structure search with the learned potential PET-MAD and D3 (62 atoms): 126 s on 16 vCPUs (Intel Xeon).", "r²SCAN+rVV10 potentials and edges of a bulk crystal in our DFT code (6 atoms): 4 s on 16 vCPUs (AMD EPYC).", "HSE06 band edges of a bulk crystal in our DFT code (6 atoms): 6 s on 16 vCPUs (AMD EPYC).", "r²SCAN+rVV10 relaxation of a slab in our DFT code, 2 runs (20 to 62 atoms): 44 to 2,687 s each on 16 vCPUs (AMD EPYC, Intel Xeon).", "r²SCAN+rVV10 single point of a slab in our DFT code, 2 runs (20 to 62 atoms): 46 to 1,681 s each on 16 vCPUs (Intel Xeon).", "r²SCAN+rVV10 relaxation of a slab in our DFT code (42 atoms): 103 s on 16 vCPUs (Intel Xeon).", "r²SCAN+rVV10 single point of a slab in our DFT code (42 atoms): 76 s on 16 vCPUs (Intel Xeon).", "r²SCAN+rVV10 single point of a slab in our DFT code, 2 runs (42 to 62 atoms): 126 to 210 s each on 16 vCPUs (AMD EPYC, Intel Xeon).", "r²SCAN+rVV10 single point of a slab in our DFT code (20 atoms): 54 s on 8 vCPUs (AMD EPYC).", "potentials and band edges of a bulk crystal in our DFT code, in r²SCAN+rVV10 (6 atoms): 3 s on 16 vCPUs (AMD EPYC).", "HSE06 band edges of Ag₂O, at listed points and over the zone, in our DFT code (6 atoms): 10 s on 16 vCPUs (AMD EPYC).", "HSE06 band edges of Ag₂O over the zone, without and with spin–orbit coupling, each started from r²SCAN, in our DFT code (6 atoms): 138 s on 16 vCPUs (Intel Xeon)."]}